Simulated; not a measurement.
{"formula": "LaIrZn", "space_group": "Pnma", "property": "plasma frequency and Fermi velocity", "method": {"name": "r²SCAN", "program": "The DFT code and BoltzTraP2 26.3.1", "known_error": "In our tests on 28 metals, its plasma frequencies missed the measured ones by 13% in the median and were mostly too high, most of all in the magnets Fe and FeSn, at 1.7 and 2.6 times the measured."}, "notes": ["BoltzTraP2 interpolated the bands from 539 irreducible k-points. The sums over the Fermi surface are at 300 K, without spin–orbit coupling. The plasma frequency is Drude's, unscreened. All electrons are taken to have one mean free path λ, which isn't calculated. Correlations that make electrons heavier are left out."], "values": {"plasma_frequency_eV": 2.7, "rms_fermi_velocity_1e5_m_per_s": 3.39, "resistivity_times_mean_free_path_1e-16_ohm_m2": 25.1, "lowest_plasma_frequency_eV": 2.15, "highest_plasma_frequency_eV": 3.24, "resistivity_times_mean_free_path_along_best_axis_1e-16_ohm_m2": 17.3, "resistivity_times_mean_free_path_along_worst_axis_1e-16_ohm_m2": 37.3}, "structure": {"cell": {"a": 7.38, "b": 4.076, "c": 16.532}, "sites": [["La", "4c", 0.0417, 0.25, 0.2183], ["La", "4c", 0.17, 0.25, 0.4403], ["Ir", "4c", 0.2352, 0.25, 0.0666], ["Ir", "4c", 0.2496, 0.25, 0.815], ["Zn", "4c", -0.0015, 0.25, 0.9407], ["Zn", "4c", 0.1333, 0.25, 0.6476]], "relaxed_in": "r²SCAN", "starting_structure": "a guess, made by putting other elements into another crystal's structure, and relaxing or resizing it with learned potentials"}, "ground_state": {"method": "r²SCAN", "program": "dft", "energy_above_hull_meV_per_atom": 0, "magnetic_order": "none"}, "notes_on_the_results": {"notes": ["The plasma frequency is 3.24 eV along b, 2.60 along a and 2.15 along c, with a root mean square of 2.70. On their own k-mesh, these sums have 0.50 states per eV and atom at the Fermi level.", "The resistivity times λ is 17.3 × 10⁻¹⁶ Ω m² along b, 28.6 along a and 37.3 along c, with a harmonic mean of 25.1."]}, "run_times": {"this_property": ["r²SCAN single point with band energies, 7 runs (24 atoms, 100 k-points): from 55 s (bands at 42 k-points) to 2.8 min (bands at 320 k-points) on 16 vCPUs (Intel Xeon), summing to 13 min.", "BoltzTraP2, band interpolation and Boltzmann transport, 4 runs (24 atoms): from 3 s (11 bands, 42 irreducible k-points) to 6 s (13 bands, 539 irreducible k-points) on 4 vCPUs (AMD EPYC), summing to 16 s.", "Together these used 3.5 vCPU-hours."]}}